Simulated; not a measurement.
{"material": "Pm-3m TiIr₃(110) on F-43m SiGe(110)", "family": "metals on semiconductors and insulators", "design": {"substrate": "SiGe", "film": "TiIr3", "fit": 1}, "method": "One abrupt interface between two stoichiometric slabs in vacuum, at 0 K, with the film strained to the substrate. Indices are on the axes of each space group's standard setting. Each crystal was relaxed beforehand in r²SCAN+rVV10 in VASP. The learned potential PET-MAD ranked its faces and endings, and with D3 chose the arrangement, and but for magnetic metals and some other magnets set the film's thinning and inner displacements and each slab's far face, which DFT holds as they are. r²SCAN+rVV10 in our DFT code (PAW, 480 eV, dipole correction) relaxed up to 6 Å on each side of the interface, and the same atoms of each slab alone, for up to three pairs of endings. The values are those of the pair with the highest work of separation less the cost of its two cuts, which is the potential's less what the bare slabs gain in DFT. Band edges are those of the unstrained bulk crystals in HSE06, plus any spin–orbit shift from r²SCAN in VASP, lined up by the atoms' potentials in each slab's middle, and followed to the interface along any field there.", "check_against_measurements": {"summary": "The barriers were compared with published measurements on 249 pairs, whatever face was measured and with a pair's two barriers related by its measured gap, and were 0.45 eV off for electrons and 0.53 for holes (root mean square), with the largest misses on wide gaps. Their differences between two substrates under one metal beat predicting none, though for electrons only narrowly without the gaps of over 5 eV, but those between two metals on one substrate didn't: they were 0.44 eV off against 0.38, though 70% of those measured at 0.2 eV or more had the right sign. The works were compared with those of 62 pairs, mostly from liquid drops on ceramics or glass and then raised by 28% (the median by which the solid metals' calculated surface energies exceed their liquids' measured surface tensions), and were 0.76 J/m² too high on average, most of all on nitrides, SiC and diamond, and their differences were worse than predicting none (1.04 against 0.54 J/m²). The dipole is unchecked. Where two metals' barriers were calculated to differ by 0.65 eV or more, the measured difference was typically a third of that, so a ranking of metals is the calculation's, and may not hold in real contacts. The 25 electron barriers that were calculated at 0.6 eV or less, with 1.5 eV or more for holes, were 0.5 eV too low on average. About a fifth of the library was added after this comparison: most of its magnets, ordered alloys and semimetals, every crystal of over 24 atoms, and those with Pr, Nd or a noble gas. Eleven electron barriers with those metals, seven of them Cr's, were then 0.77 eV off, or 0.43 without Cr on BN, which was 2.2 eV too low. Three more were stopped unfinished.", "properties": {"electron barrier": {"bar": "missed, with an error in a change of substrate of 0.63 eV, against a bar of 0.40 and 1.31 for predicting no change", "least_change_taken_as_resolved": "0.65 eV"}, "hole barrier": {"bar": "missed, with an error in a change of substrate of 0.80 eV, against a bar of 0.40 and 1.71 for predicting no change", "least_change_taken_as_resolved": "0.8 eV"}}, "failed": {"a barrier's change between two metals on one substrate": "an error of 0.44 eV, against a bar of 0.40 and 0.38 for predicting no change", "work of separation": "an error in a change of 1.04 J/m², against a bar of 0.45 and 0.54 for predicting no change"}}, "known_limit": "Against measurements of liquid metals on crystals with a gap, this method's works of separation did worse than predicting no change. They are those of ideal, clean faces, and can be many times the measured ones, above all on diamond, SiC and nitrides. Our DFT code often warns that a k-mesh, which is shifted off Γ, lacks the crystal's symmetry. For 107 bulk crystals with that warning, the HSE06 gaps were within 0.1 eV of VASP's. Its effect on the slabs is untested.", "warnings": ["Nothing tests how far the two crystals would react in time, or whether this interface could be grown. Other faces, endings or oxygen contents can give very different values."], "caution": "Some of these results are doubtful; see the notes after them.", "substrate": {"formula": "SiGe", "space_group": "F-43m", "lattice_lengths_A": [5.53, 5.53, 5.53], "face": "(110)", "cells_in_the_ending": 1, "outer_planes_before_relaxing": "SiGe, SiGe at 2.0 Å", "on_the_relaxed_bare_face": "each element's outermost atom lies at a depth of 0.0 Å for Ge and 0.8 Å for Si", "hse06_gap_eV": 1.01, "r2scan_rvv10_gap_without_spin_orbit_coupling_eV": 0.72, "spin_orbit_coupling_included": true, "bare_ionisation_energy_eV": 5.18, "bare_electron_affinity_eV": 4.17}, "film": {"formula": "TiIr3", "space_group": "Pm-3m", "lattice_lengths_A": [3.841, 3.841, 3.841], "face": "(110)", "cells_in_the_ending": 1, "outer_planes_before_relaxing": "Ir₂, TiIr at 1.4 Å, Ir₂ at 2.7 Å", "on_the_relaxed_bare_face": "each element's outermost atom lies at a depth of 0.0 Å for Ir and 1.3 Å for Ti", "note": "The lattice lengths are the unstrained crystal's, and the bare levels the strained film's.", "bare_work_function_eV": 4.74}, "fit": "1 cell of TiIr₃(110) on 1 of SiGe(110), with [001] along [1-10], in 21.6 Å² and 46 atoms; the film is strained by +1.8% and +1.8% in the plane and −0.7% along its normal", "values": {"electron_barrier_eV": 0.81, "hole_barrier_eV": 0.2, "work_of_separation_J_per_m2": 4.52, "shortest_distance_across_A": 2.31, "interface_dipole_eV": -0.23}, "standard_errors": {}, "definitions": {"electron_barrier_eV": "The substrate's conduction edge less the Fermi level.", "hole_barrier_eV": "The Fermi level less the substrate's valence edge.", "work_of_separation_J_per_m2": "The energy to part the interface into two relaxed slabs, with the film still strained.", "shortest_distance_across_A": "The shortest distance between an atom of the substrate and one of the film.", "interface_dipole_eV": "How far joining raises the film's levels against the substrate's, from where a common vacuum level puts them."}, "search": ["the learned potential PET-MAD, with D3's dispersion, relaxed 32 placings of 2 pairs of endings, and has a work of separation of 4.69 J/m² for this one", "SiGe ends, before relaxing and in one cell of its face, in SiGe, SiGe at 2.0 Å", "TiIr₃ ends, before relaxing and in one cell of its face, in Ir₂, TiIr at 1.4 Å, Ir₂ at 2.7 Å", "the far face of SiGe, away from the interface, is capped with hydrogen, which the count of atoms includes"], "other_endings": ["in the same DFT with TiIr₃ ending in TiIr, Ir₂ at 1.4 Å, TiIr at 2.7 Å, which ranks 0.64 J/m² behind: electron barrier 0.54 eV, hole barrier 0.47 eV, dipole −0.36 eV and work of separation 3.91 J/m², with a bare work function of 4.35 eV for TiIr₃ and Ir–Si nearest across (its joined cell's furthest atom, of Ge, moved 1.11 Å; less sure, for states deep in a bare slab's gap)"], "bonding": "shortest distance across 2.31 Å (Ir–Ge, the film's atom first); contacts within 1.17 times their covalent radii and 0.7 Å of both atoms' shortest: Ir–Ge 9.2 per nm² at 2.31–2.34 Å, Ir–Si 23.1 per nm² at 2.44–2.62 Å", "structure": {"cell_A": [[3.911, 0.0, 0.0], [0.0, 5.53, 0.0], [0.0, 0.0, 50.4]], "symbols": "Ge Si Ge Si Ge Si Ge Si Ge Si Ge Si Ge Si Ge Si Ge Si Ge Si Ge Si Ge Si H H Ti Ir Ir Ir Ti Ir Ir Ir Ti Ir Ir Ir Ti Ir Ir Ir Ti Ir Ir Ir", "substrate_atoms": 26, "positions_from_the_learned_potential_A": [[1.96, 2.75, 8.24], [0.01, 1.4, 8.23], [0.01, 0.0, 10.16], [1.96, 4.15, 10.16], [1.96, 2.77, 12.12], [0.0, 1.38, 12.11], [0.0, 0.0, 14.07], [1.96, 4.15, 14.07], [1.96, 2.77, 16.02], [0.0, 1.38, 16.02], [0.0, 5.53, 17.98], [1.96, 4.15, 17.98], [1.96, 2.77, 19.94], [0.0, 1.38, 19.94], [0.0, 0.0, 21.89], [1.96, 4.15, 21.89], [1.96, 2.77, 23.85], [0.0, 1.38, 23.85], [3.91, 5.48, 25.74], [1.95, 4.12, 25.87], [1.95, 2.8, 27.91], [3.91, 1.45, 27.56], [0.0, 0.3, 29.6], [1.95, 3.14, 30.46], [1.96, 3.64, 6.99], [0.01, 0.52, 7.02], [1.95, 0.31, 43.38], [1.95, 3.07, 43.41], [3.9, 4.46, 42.3], [3.91, 1.69, 42.3], [1.95, 3.08, 40.86], [1.95, 0.31, 40.89], [3.9, 1.69, 39.55], [3.91, 4.46, 39.55], [1.95, 0.31, 38.2], [1.95, 3.07, 38.2], [3.9, 4.46, 36.85], [3.9, 1.69, 36.85], [1.95, 3.08, 35.54], [1.95, 0.31, 35.49], [3.91, 1.67, 34.16], [3.9, 4.47, 34.14], [1.95, 0.32, 32.84], [1.95, 3.08, 32.87], [3.91, 4.39, 31.4], [3.91, 1.76, 31.45]], "relaxed_positions_A": [[1.96, 2.75, 8.24], [0.01, 1.4, 8.23], [0.01, 0.0, 10.16], [1.96, 4.15, 10.16], [1.96, 2.77, 12.12], [0.0, 1.38, 12.11], [0.0, 0.0, 14.07], [1.96, 4.15, 14.07], [1.96, 2.77, 16.02], [0.0, 1.38, 16.02], [0.0, 5.53, 17.98], [1.96, 4.15, 17.98], [1.96, 2.77, 19.94], [0.0, 1.38, 19.94], [0.0, 0.0, 21.89], [1.96, 4.15, 21.89], [1.96, 2.77, 23.85], [0.0, 1.38, 23.85], [3.91, 5.49, 25.75], [1.95, 4.12, 25.86], [1.95, 2.83, 27.93], [3.91, 1.45, 27.58], [-0.0, 0.35, 29.64], [1.95, 3.21, 30.45], [1.96, 3.64, 6.99], [0.01, 0.52, 7.02], [1.96, 0.31, 43.38], [1.96, 3.07, 43.41], [3.91, 4.46, 42.3], [3.91, 1.68, 42.3], [1.95, 3.07, 40.86], [1.95, 0.31, 40.88], [3.91, 1.69, 39.55], [3.91, 4.45, 39.55], [1.95, 0.31, 38.2], [1.95, 3.07, 38.2], [3.91, 4.46, 36.85], [3.91, 1.69, 36.85], [1.95, 3.08, 35.54], [1.95, 0.31, 35.53], [3.91, 1.67, 34.16], [3.91, 4.5, 34.14], [1.95, 0.34, 32.85], [1.95, 3.07, 32.89], [3.91, 4.4, 31.41], [3.91, 1.8, 31.48]], "largest_force_eV_per_A": 0.02}, "notes_on_the_results": {"warnings": ["Alone, the slab of SiGe has states deep in its gap, as a face that isn't fully reconstructed does. Its bare levels, the dipole and the work may therefore be far from a real surface's, and so may the line-up where the crystals hardly bond.", "The crystals have begun to react or mix, and the values include that. These atoms have lost at least half of their shortest bonds to their own crystal, and are bonded to the other: 1 Ge of SiGe (from Si to Ir) and 1 Si of SiGe (from Ge to Ir)."]}, "run_times": ["structure search with the learned potential PET-MAD and D3 (46 atoms): 149 s on 16 vCPUs (Intel Xeon).", "r²SCAN+rVV10 potentials and edges of a bulk crystal in our DFT code (2 atoms): 3 s on 16 vCPUs (AMD EPYC).", "HSE06 band edges of a bulk crystal in our DFT code (2 atoms): 4 s on 16 vCPUs (AMD EPYC).", "r²SCAN+rVV10 relaxation of a slab in our DFT code, 5 runs (20 to 46 atoms): 24 to 106 s each on 16 vCPUs (AMD EPYC).", "r²SCAN+rVV10 single point of a slab in our DFT code, 5 runs (20 to 46 atoms): 13 to 85 s each on 16 vCPUs (AMD EPYC, Intel Xeon)."]}